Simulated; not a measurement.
{"property": "how strain changes a point defect's energies", "host": "wurtzite GaN", "formula": "GaN", "defect": "As on a site of N", "symbol": "As_N", "method": "Plane-wave PAW DFT, in a supercell of 300 sites with one k-point at Γ, Gaussian smearing of 0.01 eV and no symmetry, at 0 K and without vibrations, dispersion or spin–orbit coupling. Each charge starts from its own lowest site, structure and spin, which a search of many sites, rebonded shapes and random moves had found in r²SCAN and HSE06, without strain and with an older build. HSE06 relaxed the atoms to 0.005 eV/Å without strain, and to 0.01 at each strain of the series. DD-r²SCAN and r²SCAN each moved the atoms again, without strain. Each method has its own lattice and elastic constants, and its cutoff's middle is 510 eV in HSE06, 570 eV in DD-r²SCAN and 570 eV in r²SCAN. DD-r²SCAN is a dielectric-dependent global hybrid on r²SCAN, whose 18.4% of exact exchange is the inverse of r²SCAN's optical permittivity. G₀W₀ gives only the slope of the host's gap, on r²SCAN's orbitals and lattice and among 6×6×2 k-points, and warned that its gap or screening isn't converged. Each relaxed cell was searched for lower electronic states, with an open shell's net spin held. A strained one starts from the unstrained structure and magnetic order, so another form may come lower under strain. Dipoles come from the stress less the perfect supercell's, averaged over the defect's own symmetry. Charged formation energies have Kumagai and Oba's correction, with r²SCAN's static permittivity and its slope in the strain. Their dipoles take the band edge's own slope, in place of the program's estimated offset.", "known_error": "Against measurements, and as a share of their mean size, HSE06 missed the volumes of 12 dopants in Si, Ge, GaAs and diamond by 20% on average, the pressure shifts of 16 levels in Si, Ge, GaAs and InP by 19%, and the traceless dipoles of 6 defects in Si and diamond by 26%, with every clear sign right. Most of those levels' shifts are largely the band's own. No other host was checked, and so no oxide or nitride.", "definitions": "Strain and stress are positive in tension. The conventional cell's a lies along x and its b in the plane of x and y, and tensors are listed as xx, yy, zz, yz, xz and xy. The elastic dipole is minus the formation energy's slope in the strain, with the atoms' chemical potentials fixed. The relaxation volume is that energy's slope in the pressure, where 1 Å³ is 6.24 meV/GPa. It's the crystal's change of volume at a fixed number of sites. An atom's listed neighbours are only its nearest, and may leave out bonds that are over about a tenth longer. A charged defect's values depend on where its electrons go, and have the Fermi level tied to the valence band's top unless they name the conduction band. Where a strain splits either edge, dipoles and slopes take its mean, while the series takes the highest valence state and the lowest conduction one. Under biaxial strain the crystal is a film on the named plane with a free face, and under uniaxial stress a bar along the named direction with free sides, both by linear elasticity. Slopes are for the printed orientation under each equivalent plane or direction. The series takes at each sign the one that lowers the energy most, as if the defect could turn. Each charge is oriented and turned by itself, so the difference of two charges' printed slopes needn't be a level's. The values hold only for the printed form and its copies under the host's symmetry. Any form on an unlike site or along an unlike bond (basal instead of along c, or the reverse) wasn't strained, though it can lie close in energy and have slopes of the other sign.", "notes": [], "host_crystal": {"space_group": "P6_3mc", "a_b_c_Å": {"HSE06": [3.185, 3.185, 5.178], "DD-r²SCAN": [3.171, 3.171, 5.157], "r²SCAN": [3.184, 3.184, 5.184]}, "volume_per_atom_Å3": {"HSE06": 11.37, "DD-r²SCAN": 11.23, "r²SCAN": 11.38}, "bulk_modulus_GPa": {"HSE06": 199, "DD-r²SCAN": 209, "r²SCAN": 196}, "elastic_constants_in_HSE06_GPa": {"C11": 368, "C12": 134, "C13": 96, "C33": 402, "C44": 101, "C66": 117}, "band_gap_eV": {"HSE06": 3.22, "DD-r²SCAN": 3.81, "r²SCAN": 2.37}, "gap_under_pressure_meV_per_GPa": {"HSE06": 38.6, "DD-r²SCAN": 37.6, "r²SCAN": 35.7, "G₀W₀": 46.2}, "dipole_to_add_per_unit_charge_for_the_conduction_band_in_HSE06_eV": [5.9, 5.9, 11.2, 0.0, 0.0, 0.0]}, "states": [{"charge": 1, "net_spin_μB": 1, "structure_in_HSE06": {"point_group_within_0.04_Å": "m", "in_words": "One As has 4 Ga at 2.28 to 2.33 Å, and lies on a site of N, which in the perfect crystal has 4 neighbours at a mean 1.95 Å. The host's other largest moves are Ga by 0.39 Å, Ga by 0.36 Å, Ga by 0.36 Å and Ga by 0.33 Å. The largest moments, in μB, are 0.35 on As.", "nearest_atoms_Å": ["As 0.00 0.00 0.00", "Ga 0.00 -2.13 0.82", "Ga 0.00 0.01 -2.29", "Ga -1.85 1.15 0.84", "Ga 1.85 1.15 0.84"]}, "Bader_charges_and_volumes_in_HSE06": "As -0.82 e and 22.1 Å³; the perfect host's Ga +1.69 e and 9.1 Å³; the perfect host's N -1.69 e and 13.7 Å³", "elastic_dipole_eV": {"HSE06": [17.0, 24.2, 22.7, 0.0, 0.0, 0.0], "DD-r²SCAN": [17.6, 25.0, 23.5, 0.0, 0.0, 0.0], "r²SCAN": [17.4, 23.8, 22.4, 0.1, 0.0, 0.0]}, "relaxation_volume_Å3": {"HSE06": 17.2, "DD-r²SCAN": 16.9, "r²SCAN": 17.3}, "relaxation_volume_with_the_Fermi_level_at_the_conduction_band_Å3": {"HSE06": 23.4, "DD-r²SCAN": 22.9, "r²SCAN": 23.0}, "slopes_of_the_formation_energy": {"meV_per_%_of_biaxial_strain": {"(0 0 1)": {"HSE06": -303, "DD-r²SCAN": -312, "r²SCAN": -308}}, "meV_per_%_of_strain_under_uniaxial_stress": {"[1 0 0]": {"HSE06": -55, "DD-r²SCAN": -56, "r²SCAN": -62}, "[1 1 0], [0 1 0]": {"HSE06": -127, "DD-r²SCAN": -129, "r²SCAN": -125}}}}, {"charge": 0, "net_spin_μB": 0, "structure_in_HSE06": {"point_group_within_0.1_Å": "3m", "in_words": "One As has 4 Ga at 2.25 to 2.27 Å, and lies on a site of N, which in the perfect crystal has 4 neighbours at a mean 1.95 Å. The host's other largest moves are Ga by 0.34 Å.", "nearest_atoms_Å": ["As 0.00 0.00 0.00", "Ga -1.84 1.06 0.77", "Ga 0.00 -2.12 0.77", "Ga 1.84 1.06 0.77", "Ga 0.00 0.00 -2.27"]}, "Bader_charges_and_volumes_in_HSE06": "As -1.05 e and 22.1 Å³", "elastic_dipole_eV": {"HSE06": [21.1, 21.1, 22.1, 0.0, 0.0, 0.0], "DD-r²SCAN": [21.8, 21.8, 22.9, 0.0, 0.0, 0.0], "r²SCAN": [20.9, 20.9, 21.8, 0.0, 0.0, 0.0]}, "relaxation_volume_Å3": {"HSE06": 17.3, "DD-r²SCAN": 17.0, "r²SCAN": 17.3}, "slopes_of_the_formation_energy": {"meV_per_%_of_biaxial_strain": {"(0 0 1)": {"HSE06": -317, "DD-r²SCAN": -326, "r²SCAN": -314}}, "meV_per_%_of_strain_under_uniaxial_stress": {"[1 0 0], [1 1 0], [0 1 0]": {"HSE06": -108, "DD-r²SCAN": -110, "r²SCAN": -106}}}}], "levels": [{"transition": "(+1/0)", "above_the_valence_band_eV": {"HSE06": 0.45, "DD-r²SCAN": 0.65, "r²SCAN": 0.12}, "growth_of_its_distance_from_the_valence_band_meV_per_GPa": {"HSE06": 1, "DD-r²SCAN": 1, "r²SCAN": 0}, "growth_of_its_distance_from_the_conduction_band_meV_per_GPa": {"HSE06": 38, "DD-r²SCAN": 37, "r²SCAN": 36}}], "agreement_of_the_methods": "Each of the defect's volumes and slopes has 3 methods. Of the 9 that aren't close to zero, they agree on every sign, and their range is a median 3% of the largest size.", "series_in_HSE06": {"hydrostatic_pressure": {"volume_change_%": [-1.5, 0.0, 1.5], "pressure_GPa": [3.09, 0.0, -2.88], "band_gap_eV": [3.341, 3.225, 3.11], "charge_+1": {"change_in_formation_energy_meV": [324, 0, -315], "the_same_at_the_conduction_band_meV": [440, 0, -430], "mean_distance_from_As_to_its_4_nearest_Ga_Å": [2.298, 2.308, 2.318]}, "charge_0": {"change_in_formation_energy_meV": [327, 0, -318], "mean_distance_from_As_to_its_4_nearest_Ga_Å": [2.249, 2.258, 2.267]}, "(+1/0)_above_the_valence_band_eV": [0.458, 0.455, 0.452]}, "biaxial_strain_on_(0 0 1)": {"strain_%": [-2.0, -1.0, 0.0, 1.0, 2.0], "stress_GPa": [-9.77, -4.71, 0.0, 4.37, 8.4], "volume_change_per_unit_strain": 1.52, "band_gap_eV": [3.321, 3.282, 3.225, 3.094, 2.944], "rise_of_the_valence_top_beyond_its_mean_slope_meV": [15, 4, 0, 62, 137], "charge_+1": {"change_in_formation_energy_meV": [614, 305, 0, -241, -471], "the_same_at_the_conduction_band_meV": [710, 362, 0, -372, -752], "mean_distance_from_As_to_its_4_nearest_Ga_Å": [2.287, 2.297, 2.308, 2.32, 2.332]}, "charge_0": {"change_in_formation_energy_meV": [647, 320, 0, -313, -618], "mean_distance_from_As_to_its_4_nearest_Ga_Å": [2.239, 2.248, 2.258, 2.268, 2.279]}, "(+1/0)_above_the_valence_band_eV": [0.488, 0.47, 0.455, 0.383, 0.308]}, "uniaxial_stress_along_[1 0 0]_unless_another_is_named": {"strain_%": [-1.0, 0.0, 1.0], "stress_GPa": [-3.15, 0.0, 3.02], "volume_change_per_unit_strain": 0.52, "band_gap_eV": [3.206, 3.225, 3.166], "rise_of_the_valence_top_beyond_its_mean_slope_meV": [39, 0, 36], "charge_+1": {"direction": ["[1 0 0]", null, "[1 1 0]"], "change_in_formation_energy_meV": [89, 0, -106], "the_same_at_the_conduction_band_meV": [70, 0, -165], "mean_distance_from_As_to_its_4_nearest_Ga_Å": [2.304, 2.308, 2.313]}, "charge_0": {"change_in_formation_energy_meV": [107, 0, -108], "mean_distance_from_As_to_its_4_nearest_Ga_Å": [2.255, 2.258, 2.262]}, "(+1/0)_above_the_valence_band_eV": [0.472, 0.455, 0.453]}}, "run_times": ["HSE06 relaxation and search for lower states of the perfect supercell, in the DFT code (300 atoms): 44 s on one H100.", "HSE06 relaxation and search for lower states, in the DFT code, 2 runs (300 atoms): 50 to 90 s each on one H200.", "HSE06 relaxations and searches for lower states under strain of the perfect supercell, in the DFT code, 4 runs (300 atoms): 83 to 145 s each on one H200.", "HSE06 relaxations and searches for lower states under strain, in the DFT code, 2 runs (300 atoms): 370 to 393 s each on one H200.", "DD-r²SCAN relaxation and search for lower states of the perfect supercell, in the DFT code (300 atoms): 58 s on one H200.", "DD-r²SCAN relaxation and search for lower states, in the DFT code, 2 runs (300 atoms): 75 to 77 s each on one H200.", "r²SCAN relaxation and search for lower states of the perfect supercell, in the DFT code (300 atoms): 103 s on 32 vCPUs (AMD EPYC).", "r²SCAN relaxation and search for lower states, in the DFT code, 2 runs (300 atoms): 87 to 180 s each on 32 vCPUs (AMD EPYC)."]}